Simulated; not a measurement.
{"material": "R-3m Ba₂NF(10-14) on P-4m2 AlInP₂(001) [zincblende (100)]", "family": "junctions of semiconductors and insulators", "design": {"substrate": "AlInP2", "film": "Ba2NF", "fit": 1}, "method": "One abrupt interface between two stoichiometric slabs in vacuum, at 0 K, with the film strained to the substrate. Indices are on the axes of each space group's standard setting. Each crystal was relaxed beforehand in r²SCAN+rVV10 in VASP. The learned potential PET-MAD ranked its faces and endings, and with D3 chose the arrangement, and but for magnetic metals and some other magnets set the film's thinning and inner displacements and each slab's far face, which DFT holds as they are. r²SCAN+rVV10 in our DFT code (PAW, 480 eV, dipole correction) relaxed up to 6 Å on each side of the interface, and the same atoms of each slab alone, for up to three pairs of endings. The values are those of the pair with the highest work of separation less the cost of its two cuts, which is the potential's less what the bare slabs gain in DFT. A further search with PET-MAD and D3 then tried AlInP₂(001) with endings that keep alternate atoms of a plane, as on a chessboard. Its best pair of endings was relaxed in the same way, with its next if that was within 0.5 J/m², unless the potential put them over 1.5 J/m² behind the first search's best. They're ranked against single points of the first search's leading pair on that build, whose relaxed bare film they use where they share it. In that ranking the cuts' costs are from the bare slabs' DFT energies, with the potential's allowance for one face of a slab having relaxed more than the other. Any lead of under 0.4 J/m² then counts as a tie, as does one against a further pair that rests on the cost of a slab whose two faces are unlike. Band edges are those of the unstrained bulk crystals in HSE06, plus any spin–orbit shift, lined up by the atoms' potentials in each slab's middle, and followed to the interface along any field there. The spin–orbit shifts of AlInP₂ and Ba₂NF are from r²SCAN in VASP.", "check_against_measurements": {"summary": "The valence offsets were compared with published measurements on 103 pairs, whatever face was measured, and the conduction offsets on 40, many of them derived from measured gaps. They were 0.91 and 0.93 eV off (root mean square). Half of the valence offsets were within 0.38 eV, but 19 missed by over 1 eV, and the worst by 3.9 eV. Sorted afterwards, those with a face that is said to be made neutral by a partly filled plane, or with a warning of a field, did no better than predicting no change, and those with a gap of over 6 eV were about 1.2 eV off. The work and the dipole are unchecked. About a fifth of the library was added after this comparison: most of its magnets, ordered alloys and semimetals, every crystal of over 24 atoms, and those with Pr, Nd or a noble gas.", "properties": {"valence offset": {"bar": "missed, with a mean error in a change of 0.92 eV, against a bar of 0.35 and 1.76 for predicting no change", "least_change_taken_as_resolved": "0.95 eV"}, "conduction offset": {"bar": "missed, with a mean error in a change of 0.70 eV, against a bar of 0.35 and 1.42 for predicting no change", "least_change_taken_as_resolved": "0.95 eV"}}}, "known_limit": "Our DFT code often warns that a k-mesh, which is shifted off Γ, lacks the crystal's symmetry. For 107 bulk crystals with that warning, the HSE06 gaps were within 0.1 eV of VASP's. Its effect on the slabs is untested.", "warnings": ["Under this face, AlInP₂'s ordered cell has planes with unlike shares of In and Al, where a random alloy's are alike. So its bare levels and the values belong to this ordering and ending, and needn't be the alloy's.", "AlInP₂ is a small ordered cell, which stands for a crystal whose mixed atoms are usually disordered. Its gap and band edges may differ from a random one's by a few tenths of an eV.", "Nothing tests how far the two crystals would react in time, or whether this interface could be grown. Other faces, endings or oxygen contents can give very different values."], "caution": "Some of these results are doubtful; see the notes after them.", "substrate": {"formula": "AlInP2", "space_group": "P-4m2", "lattice_lengths_A": [4.0, 4.0, 5.688], "face": "(001)", "cells_in_the_ending": 2, "outer_planes_before_relaxing": "Al, P₂ at 1.3 Å, In₂ at 2.8 Å", "on_the_relaxed_bare_face": "each element's outermost atom lies at a depth of 0.0 Å for Al, 0.1 Å for P and 1.7 Å for In", "hse06_gap_eV": 2.19, "r2scan_rvv10_gap_without_spin_orbit_coupling_eV": 1.84, "spin_orbit_coupling_included": true, "bare_ionisation_energy_eV": 5.53, "bare_electron_affinity_eV": 3.35}, "film": {"formula": "Ba2NF", "space_group": "R-3m", "lattice_lengths_A": [3.977, 3.977, 19.709], "face": "(10-14)", "cells_in_the_ending": 1, "outer_planes_before_relaxing": "Ba₂NF, Ba₂NF at 2.9 Å", "on_the_relaxed_bare_face": "each element's outermost atom lies at a depth of 0.0 Å for Ba, 0.2 Å for F and 0.3 Å for N", "note": "The lattice lengths are the unstrained crystal's, and the bare levels the strained film's.", "hse06_gap_eV": 1.84, "r2scan_rvv10_gap_without_spin_orbit_coupling_eV": 1.1, "spin_orbit_coupling_included": true, "bare_ionisation_energy_eV": 2.84, "bare_electron_affinity_eV": 1.0}, "fit": "2 cells of Ba₂NF(10-14) on 4 of AlInP₂(001), with [20-2-1] along [010], in 64.0 Å² and 128 atoms; the film is strained by +0.6% and −0.2% in the plane and +0.1% along its normal", "values": {"valence_offset_eV": 0.07, "conduction_offset_eV": -0.28, "work_of_separation_J_per_m2": null, "shortest_distance_across_A": 1.81, "interface_dipole_eV": null, "alignment": "between types I and II, as the two valence edges are nearly level"}, "standard_errors": {"work_of_separation_J_per_m2": null, "valence_offset_eV": 0.29, "conduction_offset_eV": 0.29, "interface_dipole_eV": null, "shortest_distance_across_A": 0.13}, "definitions": {"valence_offset_eV": "The film's valence edge less the substrate's.", "conduction_offset_eV": "The film's conduction edge less the substrate's.", "work_of_separation_J_per_m2": "The energy to part the interface into two relaxed slabs, with the film still strained.", "shortest_distance_across_A": "The shortest distance between an atom of the substrate and one of the film.", "interface_dipole_eV": "How far joining raises the film's levels against the substrate's, from where a common vacuum level puts them.", "standard_errors": "Rough allowances for tied endings, a field in a slab, charge in r²SCAN's bands or a semimetal's gap on the k-mesh. They aren't statistical, and leave out the method's own error."}, "search": ["AlInP₂(001) is made neutral by a partly filled outer plane, and ends, before relaxing and in 2 cells of its face, in Al, P₂ at 1.3 Å, In₂ at 2.8 Å", "Ba₂NF ends, before relaxing and in one cell of its face, in Ba₂NF, Ba₂NF at 2.9 Å", "AlInP₂'s indices are on its ordered cell's axes, and its (001) is the (100) face of its parent zincblende"], "other_endings": null, "bonding": "shortest distance across 1.81 Å (N–Al, the film's atom first); contacts within 1.17 times their covalent radii and 0.7 Å of both atoms' shortest: N–Al 1.6 per nm² at 1.81 Å, F–Al 1.6 per nm² at 1.84 Å, Ba–P 10.9 per nm² at 3.24–3.56 Å", "structure": {"cell_A": [[0.0, 7.999, 0.0], [-7.999, 0.0, 0.0], [0.0, 0.0, 57.6]], "symbols": "Al P P In In P P Al Al P P In In P P Al Al P P In In P P Al Al P P In In P P Al Al P P In In P P Al Al P P In In P P Al Al P P In In P P Al Al P P In In P P Al Ba N F Ba Ba N F Ba Ba N F Ba Ba N F Ba Ba N F Ba Ba N F Ba Ba N F Ba Ba N F Ba Ba N F Ba Ba N F Ba Ba N F Ba Ba N F Ba Ba N F Ba Ba N F Ba Ba N F Ba Ba N F Ba", "substrate_atoms": 64, "positions_from_the_learned_potential_A": [[-6.0, 2.0, 7.2], [-6.0, 4.2, 7.26], [-2.0, 3.8, 7.26], [-0.0, 8.0, 8.88], [-0.0, 4.0, 8.88], [-8.0, 6.0, 10.45], [-0.0, 2.0, 10.45], [-6.0, 2.0, 11.73], [-6.0, 6.0, 11.73], [-6.0, 4.0, 13.03], [-2.0, 4.0, 13.03], [0.0, 0.0, 14.58], [0.0, 4.0, 14.58], [-0.0, 6.0, 16.13], [0.0, 2.0, 16.13], [-6.0, 2.0, 17.42], [-6.0, 6.0, 17.42], [-6.0, 4.0, 18.71], [-2.0, 4.0, 18.71], [0.0, 0.0, 20.26], [0.0, 4.0, 20.26], [-0.0, 6.0, 21.81], [0.0, 2.0, 21.81], [-6.0, 1.99, 23.1], [-6.0, 6.01, 23.1], [-5.98, 4.0, 24.37], [-1.99, 3.99, 24.39], [-0.01, 7.88, 25.97], [-7.96, 3.96, 25.92], [-0.1, 5.88, 27.55], [-7.8, 1.93, 27.52], [-5.95, 5.94, 28.42], [-2.01, 6.0, 7.2], [-2.0, 0.2, 7.26], [-6.0, 7.8, 7.26], [-4.0, 4.0, 8.88], [-4.0, 8.0, 8.88], [-4.0, 2.0, 10.45], [-4.0, 6.0, 10.45], [-2.0, 6.0, 11.73], [-2.0, 2.0, 11.73], [-2.0, 0.0, 13.03], [-6.0, 0.0, 13.03], [-4.0, 4.0, 14.58], [-4.0, 0.0, 14.58], [-4.0, 2.0, 16.13], [-4.0, 6.0, 16.13], [-2.0, 6.0, 17.42], [-2.0, 2.0, 17.42], [-2.0, 0.0, 18.71], [-6.0, 0.0, 18.71], [-4.0, 4.0, 20.26], [-4.0, 0.0, 20.26], [-4.0, 2.0, 21.81], [-4.0, 6.0, 21.81], [-2.0, 6.0, 23.11], [-2.0, 2.0, 23.1], [-2.0, 0.01, 24.41], [-6.02, 0.0, 24.4], [-4.0, 4.11, 25.92], [-4.03, 0.06, 25.94], [-4.17, 2.11, 27.56], [-3.84, 6.09, 27.5], [-1.97, 2.07, 28.04], [-5.9, 6.68, 50.4], [-3.9, 0.37, 50.05], [-3.89, 4.5, 50.22], [-1.91, 2.32, 50.17], [-3.91, 0.53, 47.52], [-1.91, 2.44, 47.5], [-1.9, 6.4, 47.61], [-3.91, 4.28, 47.39], [-5.91, 2.44, 44.7], [-3.91, 4.33, 44.62], [-3.91, 0.33, 44.62], [-1.91, 6.21, 44.54], [-3.91, 4.41, 41.87], [-1.91, 6.3, 41.79], [-1.91, 2.3, 41.79], [-3.91, 0.18, 41.71], [-5.91, 6.38, 39.04], [-3.91, 0.27, 38.96], [-3.91, 4.27, 38.96], [-1.91, 2.15, 38.88], [-3.91, 0.35, 36.22], [-1.91, 2.24, 36.14], [-1.91, 6.23, 36.14], [-3.91, 4.12, 36.06], [-5.88, 2.25, 33.42], [-3.9, 4.12, 33.36], [-4.03, 0.22, 33.26], [-1.87, 6.05, 33.31], [-3.53, 4.53, 30.33], [-5.93, 5.96, 30.22], [-6.38, 1.67, 30.9], [-4.13, 0.13, 30.29], [-1.9, 6.68, 50.4], [-7.9, 0.37, 50.05], [-7.89, 4.5, 50.22], [-5.91, 2.32, 50.17], [-7.91, 0.53, 47.52], [-5.91, 2.44, 47.5], [-5.9, 6.4, 47.61], [-7.91, 4.28, 47.39], [-1.91, 2.44, 44.7], [-7.91, 4.33, 44.62], [-7.91, 0.33, 44.62], [-5.91, 6.21, 44.54], [-7.91, 4.41, 41.87], [-5.91, 6.3, 41.79], [-5.91, 2.3, 41.79], [-7.91, 0.18, 41.71], [-1.91, 6.38, 39.04], [-7.91, 0.27, 38.96], [-7.91, 4.27, 38.96], [-5.91, 2.15, 38.88], [-7.91, 0.35, 36.22], [-5.91, 2.24, 36.14], [-5.91, 6.23, 36.14], [-7.91, 4.12, 36.06], [-1.91, 2.27, 33.43], [-7.9, 4.14, 33.12], [-7.87, 0.07, 33.35], [-5.83, 5.96, 33.07], [-7.71, 3.92, 30.48], [-2.27, 6.56, 30.91], [-1.95, 2.11, 29.87], [-0.18, 7.73, 30.18]], "relaxed_positions_A": [[-6.0, 2.0, 7.2], [-6.0, 4.2, 7.26], [-2.0, 3.8, 7.26], [-0.0, 8.0, 8.88], [-0.0, 4.0, 8.88], [-8.0, 6.0, 10.45], [-0.0, 2.0, 10.45], [-6.0, 2.0, 11.73], [-6.0, 6.0, 11.73], [-6.0, 4.0, 13.03], [-2.0, 4.0, 13.03], [0.0, 0.0, 14.58], [0.0, 4.0, 14.58], [0.0, 6.0, 16.13], [0.0, 2.0, 16.13], [-6.0, 2.0, 17.42], [-6.0, 6.0, 17.42], [-6.0, 4.0, 18.71], [-2.0, 4.0, 18.71], [0.0, 0.0, 20.26], [0.0, 4.0, 20.26], [0.0, 6.0, 21.81], [0.0, 2.0, 21.81], [-6.0, 1.99, 23.11], [-6.0, 6.01, 23.11], [-5.98, 4.0, 24.39], [-1.99, 4.0, 24.41], [-0.02, 7.88, 26.0], [-7.96, 3.96, 25.94], [-0.1, 5.87, 27.59], [-7.79, 1.94, 27.55], [-5.94, 5.95, 28.47], [-2.01, 6.0, 7.2], [-2.0, 0.2, 7.26], [-6.0, 7.8, 7.26], [-4.0, 4.0, 8.88], [-4.0, 8.0, 8.88], [-4.0, 2.0, 10.45], [-4.0, 6.0, 10.45], [-2.0, 6.0, 11.73], [-2.0, 2.0, 11.73], [-2.0, 0.0, 13.03], [-6.0, 0.0, 13.03], [-4.0, 4.0, 14.58], [-4.0, 0.0, 14.58], [-4.0, 2.0, 16.13], [-4.0, 6.0, 16.13], [-2.0, 6.0, 17.42], [-2.0, 2.0, 17.42], [-2.0, 0.0, 18.71], [-6.0, 0.0, 18.71], [-4.0, 4.0, 20.26], [-4.0, 0.0, 20.26], [-4.0, 2.0, 21.81], [-4.0, 6.0, 21.81], [-2.0, 6.0, 23.12], [-2.0, 2.0, 23.12], [-2.01, 0.01, 24.43], [-6.03, 0.0, 24.42], [-4.0, 4.12, 25.95], [-4.04, 0.07, 25.96], [-4.18, 2.11, 27.57], [-3.83, 6.1, 27.53], [-1.98, 2.09, 28.05], [-5.9, 6.62, 50.4], [-3.9, 0.31, 50.06], [-3.89, 4.44, 50.22], [-1.92, 2.26, 50.18], [-3.91, 0.48, 47.52], [-1.91, 2.38, 47.5], [-1.9, 6.35, 47.61], [-3.91, 4.23, 47.39], [-5.91, 2.38, 44.7], [-3.91, 4.27, 44.62], [-3.91, 0.27, 44.62], [-1.91, 6.15, 44.54], [-3.91, 4.35, 41.87], [-1.91, 6.24, 41.79], [-1.91, 2.24, 41.79], [-3.91, 0.12, 41.71], [-5.91, 6.32, 39.05], [-3.91, 0.21, 38.96], [-3.91, 4.21, 38.96], [-1.91, 2.09, 38.88], [-3.91, 0.29, 36.22], [-1.91, 2.18, 36.14], [-1.91, 6.18, 36.14], [-3.91, 4.06, 36.06], [-5.9, 2.22, 33.44], [-3.89, 4.08, 33.32], [-4.07, 0.18, 33.36], [-1.85, 6.07, 33.37], [-3.48, 4.56, 30.4], [-5.92, 5.97, 30.28], [-6.42, 1.66, 30.93], [-4.14, 0.2, 30.36], [-1.9, 6.62, 50.4], [-7.9, 0.31, 50.06], [-7.89, 4.44, 50.22], [-5.92, 2.26, 50.18], [-7.91, 0.48, 47.52], [-5.91, 2.38, 47.5], [-5.9, 6.35, 47.61], [-7.91, 4.23, 47.39], [-1.91, 2.38, 44.7], [-7.91, 4.27, 44.62], [-7.91, 0.27, 44.62], [-5.91, 6.15, 44.54], [-7.91, 4.35, 41.87], [-5.91, 6.24, 41.79], [-5.91, 2.24, 41.79], [-7.91, 0.12, 41.71], [-1.91, 6.32, 39.05], [-7.91, 0.21, 38.96], [-7.91, 4.21, 38.96], [-5.91, 2.09, 38.88], [-7.91, 0.29, 36.22], [-5.91, 2.18, 36.14], [-5.91, 6.18, 36.14], [-7.91, 4.06, 36.06], [-1.92, 2.22, 33.39], [-7.91, 4.11, 33.15], [-7.83, 0.03, 33.36], [-5.81, 5.97, 33.09], [-7.68, 3.92, 30.51], [-2.29, 6.66, 30.99], [-1.95, 2.14, 29.89], [-0.18, 7.75, 30.22]], "largest_force_eV_per_A": 0.026}, "notes_on_the_results": {"warnings": ["AlInP₂'s bare levels, and so the dipole, are those of its partly filled plane, and may be far from a real surface's. So may the line-up, where the crystals hardly bond.", "Another arrangement ties with the reported one, so its values could have come first.", "The comparison with measurements was made on an earlier build than this pair's runs, and wasn't repeated on theirs."], "why_null": "Values of other_endings, work_of_separation_J_per_m2 and interface_dipole_eV that aren't known to be sound are left out."}, "run_times": ["structure search with the learned potential PET-MAD and D3 (128 atoms): 175 s on 16 vCPUs (Intel Xeon).", "r²SCAN+rVV10 potentials and edges of a bulk crystal in our DFT code, 2 runs (4 atoms): 5 s each on 16 vCPUs (AMD EPYC).", "HSE06 band edges of a bulk crystal in our DFT code, 2 runs (4 atoms): 5 to 7 s each on 16 vCPUs (AMD EPYC).", "r²SCAN+rVV10 relaxation of a slab in our DFT code, 3 runs (64 to 128 atoms): 38 to 299 s each on 16 vCPUs (AMD EPYC).", "r²SCAN+rVV10 single point of a slab in our DFT code, 3 runs (64 to 128 atoms): 45 to 232 s each on 16 vCPUs (AMD EPYC, Intel Xeon).", "structure search with the learned potential PET-MAD and D3 (128 atoms): 337 s on 16 vCPUs (AMD EPYC).", "r²SCAN+rVV10 single point of a slab in our DFT code, 4 runs (64 to 128 atoms): 57 to 594 s each on 16 vCPUs (AMD EPYC, Intel Xeon).", "r²SCAN+rVV10 single point of a slab in our DFT code, 3 runs (64 atoms): 76 to 119 s each on 8 vCPUs (AMD EPYC, Intel Xeon).", "potentials and band edges of a bulk crystal in our DFT code, in r²SCAN+rVV10, 2 runs (4 atoms): 4 s each on 16 vCPUs (AMD EPYC).", "r²SCAN+rVV10 relaxation of a slab in our DFT code, 2 runs (128 atoms): 127 to 896 s each on 16 vCPUs (AMD EPYC, Intel Xeon).", "r²SCAN+rVV10 relaxation of a slab in our DFT code, 2 runs (64 atoms): 57 to 97 s each on 8 vCPUs (AMD EPYC).", "energies of bare slabs, with their faces cut and relaxed, in the learned potential PET-MAD with D3, 2 runs (64 atoms): 59 to 65 s each on 4 vCPUs (AMD EPYC).", "HSE06 band edges of AlInP₂, at listed points and over the zone, in our DFT code (4 atoms): 9 s on 16 vCPUs (AMD EPYC).", "HSE06 band edges of Ba₂NF, at listed points and over the zone, in our DFT code (4 atoms): 12 s on 16 vCPUs (Intel Xeon)."]}